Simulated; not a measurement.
{"material": "I4₁md NbAs(001) on P6₃/mmc BN(0001)", "family": "metals on semiconductors and insulators", "design": {"substrate": "BN", "film": "NbAs", "fit": 1}, "method": "One abrupt interface between two stoichiometric slabs in vacuum, at 0 K, with the film strained to the substrate. The bulk runs that line the slabs up are on that build too, but HSE06's edges are from an earlier one, and keep the places that they have there against the middle of r²SCAN+rVV10's gap. Indices are on the axes of each space group's standard setting. Each crystal was relaxed beforehand in r²SCAN+rVV10 in VASP. The learned potential PET-MAD ranked its faces and endings, and with D3 chose the arrangement, and but for magnetic metals and some other magnets set the film's thinning and inner displacements and each slab's far face, which DFT holds as they are. On earlier builds of our DFT code (PAW, 480 eV, dipole correction), r²SCAN+rVV10 first relaxed up to 6 Å on each side of the interface, and the same atoms of each slab alone, for up to three pairs of endings. The reported pair is the one that then had the highest work of separation less the cost of its two cuts, which is the potential's less what the bare slabs gain in DFT. The (001) of NbAs is cut with its metal outermost. Wherever its bare slab's outer plane isn't yet wholly of As, the method starts that slab again with its outer bilayer slid and turned over, so that each Nb lies over an atom of As in the next bilayer, and each As over one of Nb. The film is then joined to the substrate again. PET-MAD, with D3, tries 48 placings of the two relaxed slabs as rigid bodies, and r²SCAN+rVV10 relaxes the best. That cell ends 1.38 J/m² below the first, so it's reported, and its positions from the learned potential are that placing's. In the reported joined cell, NbAs's outer plane is wholly of As. The other bare slab is the search's own, and may not be its lowest. Band edges are those of the unstrained bulk crystals in HSE06, plus any spin–orbit shift, lined up by the atoms' potentials in each slab's middle, and followed to the interface along any field there.", "check_against_measurements": {"summary": "The barriers were compared with published measurements on 249 pairs, whatever face was measured and with a pair's two barriers related by its measured gap, and were 0.45 eV off for electrons and 0.53 for holes (root mean square), with the largest misses on wide gaps. Their differences between two substrates under one metal beat predicting none, though for electrons only narrowly without the gaps of over 5 eV, but those between two metals on one substrate didn't: they were 0.44 eV off against 0.38, though 70% of those measured at 0.2 eV or more had the right sign. The works were compared with those of 62 pairs, mostly from liquid drops on ceramics or glass and then raised by 28% (the median by which the solid metals' calculated surface energies exceed their liquids' measured surface tensions), and were 0.76 J/m² too high on average, most of all on nitrides, SiC and diamond, and their differences were worse than predicting none (1.04 against 0.54 J/m²). The dipole is unchecked. Where two metals' barriers were calculated to differ by 0.65 eV or more, the measured difference was typically a third of that, so a ranking of metals is the calculation's, and may not hold in real contacts. The 25 electron barriers that were calculated at 0.6 eV or less, with 1.5 eV or more for holes, were 0.5 eV too low on average. About a fifth of the library was added after this comparison: most of its magnets, ordered alloys and semimetals, every crystal of over 24 atoms, and those with Pr, Nd or a noble gas. Eleven electron barriers with those metals, seven of them Cr's, were then 0.77 eV off, or 0.43 without Cr on BN, which was 2.2 eV too low. Three more were stopped unfinished.", "properties": {"electron barrier": {"bar": "missed, with an error in a change of substrate of 0.63 eV, against a bar of 0.40 and 1.31 for predicting no change", "least_change_taken_as_resolved": "0.65 eV"}, "hole barrier": {"bar": "missed, with an error in a change of substrate of 0.80 eV, against a bar of 0.40 and 1.71 for predicting no change", "least_change_taken_as_resolved": "0.8 eV"}}, "failed": {"a barrier's change between two metals on one substrate": "an error of 0.44 eV, against a bar of 0.40 and 0.38 for predicting no change", "work of separation": "an error in a change of 1.04 J/m², against a bar of 0.45 and 0.54 for predicting no change"}}, "known_limit": "Against measurements of liquid metals on crystals with a gap, this method's works of separation did worse than predicting no change. They are those of ideal, clean faces, and can be many times the measured ones, above all on diamond, SiC and nitrides.", "warnings": ["Nothing tests how far the two crystals would react in time, or whether this interface could be grown. Other faces, endings or oxygen contents can give very different values."], "caution": "Some of these results are doubtful; see the notes after them.", "substrate": {"formula": "BN", "space_group": "P6_3/mmc", "lattice_lengths_A": [2.502, 2.502, 6.471], "face": "(0001)", "cells_in_the_ending": 1, "outer_planes_before_relaxing": "BN, BN at 3.2 Å", "on_the_relaxed_bare_face": "each element's outermost atom lies at a depth of 0.0 Å for B and 0.0 Å for N", "hse06_gap_eV": 5.5, "r2scan_rvv10_gap_without_spin_orbit_coupling_eV": 4.71, "spin_orbit_coupling_included": false, "bare_ionisation_energy_eV": 6.57, "bare_electron_affinity_eV": 1.07}, "film": {"formula": "NbAs", "space_group": "I4_1md", "lattice_lengths_A": [3.454, 3.454, 11.718], "face": "(001)", "cells_in_the_ending": 1, "outer_planes_before_relaxing": "Nb, As at 1.0 Å, Nb at 2.9 Å", "on_the_relaxed_bare_face": "each element's outermost atom lies at a depth of 0.0 Å for As and 1.0 Å for Nb", "note": "The lattice lengths are the unstrained crystal's, and the bare levels the strained film's.", "bare_work_function_eV": 4.43}, "fit": "7 cells of NbAs(001) on 15 of BN(0001), with [2-10] along [1-210], in 81.3 Å² and 236 atoms; the film is strained by +0.6% and −3.2% in the plane and +1.6% along its normal", "values": {"electron_barrier_eV": 3.01, "hole_barrier_eV": 2.49, "work_of_separation_J_per_m2": 0.37, "shortest_distance_across_A": 3.38, "interface_dipole_eV": 0.35}, "standard_errors": {}, "definitions": {"electron_barrier_eV": "The substrate's conduction edge less the Fermi level.", "hole_barrier_eV": "The Fermi level less the substrate's valence edge.", "work_of_separation_J_per_m2": "The energy to part the interface into two relaxed slabs, with the film still strained.", "shortest_distance_across_A": "The shortest distance between an atom of the substrate and one of the film.", "interface_dipole_eV": "How far joining raises the film's levels against the substrate's, from where a common vacuum level puts them."}, "search": ["the learned potential PET-MAD, with D3's dispersion, relaxed 32 placings, and has a work of separation of 0.97 J/m² for the first joined cell, against its own bare slabs", "BN ends, before relaxing and in one cell of its face, in BN, BN at 3.2 Å", "NbAs ends, before relaxing and in one cell of its face, in Nb, As at 1.0 Å, Nb at 2.9 Å"], "other_endings": [], "bonding": "shortest distance across 3.38 Å (As–N, the film's atom first); contacts within 1.17 times their covalent radii and 0.7 Å of both atoms' shortest: none", "structure": {"cell_A": [[-3.753, -6.501, 0.0], [8.758, -6.501, 0.0], [0.0, 0.0, 43.2]], "symbols": "B N B N B N B N B N B N B N B N B N B N B N B N B N B N B N B N B N B N B N B N B N B N B N B N B N B N B N B N B N B N B N B N B N B N B N B N B N B N B N B N B N B N B N B N B N B N B N B N B N B N B N B N B N B N B N B N B N B N B N B N B N B N B N B N B N B N B N B N B N B N B N B N B N B N B N B N B N B N B N B N B N B N B N B N B N B N B N B N B N B N As Nb As Nb As Nb As Nb As Nb As Nb As Nb As Nb As Nb As Nb As Nb As Nb As Nb As Nb As Nb As Nb As Nb As Nb As Nb As Nb As Nb As Nb As Nb As Nb As Nb As Nb As Nb As Nb", "substrate_atoms": 180, "positions_from_the_learned_potential_A": [[0.02, -7.22, 6.79], [1.27, -7.95, 6.79], [1.24, -7.96, 10.11], [-0.01, -7.23, 10.11], [-0.0, -7.22, 13.48], [1.25, -7.95, 13.48], [1.25, -7.95, 16.72], [-0.0, -7.22, 16.72], [0.0, -7.22, 20.08], [1.25, -7.94, 20.08], [1.24, -7.93, 23.42], [-0.02, -7.21, 23.41], [-1.23, -5.06, 6.79], [0.02, -5.78, 6.79], [-0.01, -5.79, 10.11], [-1.26, -5.07, 10.11], [-1.25, -5.06, 13.48], [-0.0, -5.78, 13.48], [-0.0, -5.78, 16.72], [-1.25, -5.06, 16.72], [-1.25, -5.05, 20.08], [0.0, -5.77, 20.08], [-0.02, -5.77, 23.42], [-1.27, -5.04, 23.41], [6.27, -9.39, 6.79], [-1.23, -3.61, 6.79], [-1.26, -3.62, 10.11], [6.25, -9.4, 10.11], [6.26, -9.39, 13.48], [-1.25, -3.61, 13.48], [-1.25, -3.61, 16.72], [6.26, -9.39, 16.72], [6.26, -9.39, 20.08], [-1.25, -3.61, 20.08], [-1.27, -3.6, 23.42], [6.24, -9.38, 23.41], [3.77, -9.39, 6.79], [5.02, -10.11, 6.79], [5.0, -10.12, 10.11], [3.74, -9.4, 10.11], [3.75, -9.39, 13.48], [5.0, -10.11, 13.48], [5.0, -10.11, 16.72], [3.75, -9.39, 16.72], [3.76, -9.39, 20.08], [5.01, -10.11, 20.08], [4.99, -10.1, 23.42], [3.74, -9.38, 23.41], [2.52, -7.22, 6.79], [3.77, -7.95, 6.79], [3.74, -7.96, 10.11], [2.49, -7.23, 10.11], [2.5, -7.22, 13.48], [3.75, -7.95, 13.48], [3.75, -7.95, 16.72], [2.5, -7.22, 16.72], [2.51, -7.22, 20.08], [3.76, -7.94, 20.08], [3.74, -7.93, 23.42], [2.49, -7.21, 23.41], [1.27, -5.06, 6.79], [2.52, -5.78, 6.79], [2.49, -5.79, 10.11], [1.24, -5.07, 10.11], [1.25, -5.06, 13.48], [2.5, -5.78, 13.48], [2.5, -5.78, 16.72], [1.25, -5.06, 16.72], [1.25, -5.05, 20.08], [2.51, -5.77, 20.08], [2.49, -5.77, 23.42], [1.24, -5.04, 23.41], [0.02, -2.89, 6.79], [1.27, -3.61, 6.79], [1.24, -3.62, 10.11], [-0.01, -2.9, 10.11], [-0.0, -2.89, 13.48], [1.25, -3.61, 13.48], [1.25, -3.61, 16.72], [-0.0, -2.89, 16.72], [0.0, -2.89, 20.08], [1.25, -3.61, 20.08], [1.24, -3.6, 23.42], [-0.02, -2.88, 23.41], [7.52, -7.22, 6.79], [0.02, -1.44, 6.79], [-0.01, -1.45, 10.11], [7.5, -7.23, 10.11], [7.51, -7.22, 13.48], [-0.0, -1.44, 13.48], [-0.0, -1.44, 16.72], [7.51, -7.22, 16.72], [7.51, -7.22, 20.08], [0.0, -1.44, 20.08], [-0.02, -1.43, 23.42], [7.49, -7.21, 23.41], [5.02, -7.22, 6.79], [6.27, -7.95, 6.79], [6.25, -7.96, 10.11], [4.99, -7.23, 10.11], [5.0, -7.22, 13.48], [6.26, -7.95, 13.48], [6.26, -7.95, 16.72], [5.0, -7.22, 16.72], [5.01, -7.22, 20.08], [6.26, -7.94, 20.08], [6.24, -7.93, 23.42], [4.99, -7.21, 23.41], [3.77, -5.06, 6.79], [5.02, -5.78, 6.79], [5.0, -5.79, 10.11], [3.74, -5.07, 10.11], [3.75, -5.06, 13.48], [5.0, -5.78, 13.48], [5.0, -5.78, 16.72], [3.75, -5.06, 16.72], [3.76, -5.05, 20.08], [5.01, -5.77, 20.08], [4.99, -5.77, 23.42], [3.74, -5.04, 23.41], [2.52, -2.89, 6.79], [3.77, -3.61, 6.79], [3.74, -3.62, 10.11], [2.49, -2.9, 10.11], [2.5, -2.89, 13.48], [3.75, -3.61, 13.48], [3.75, -3.61, 16.72], [2.5, -2.89, 16.72], [2.51, -2.89, 20.08], [3.76, -3.61, 20.08], [3.74, -3.6, 23.42], [2.49, -2.88, 23.41], [-2.49, -7.22, 6.79], [-1.23, -7.95, 6.79], [-1.26, -7.96, 10.11], [-2.51, -7.23, 10.11], [-2.5, -7.22, 13.48], [-1.25, -7.95, 13.48], [-1.25, -7.95, 16.72], [-2.5, -7.22, 16.72], [-2.5, -7.22, 20.08], [-1.25, -7.94, 20.08], [-1.27, -7.93, 23.41], [-2.52, -7.21, 23.41], [5.02, -11.56, 6.79], [-2.49, -5.78, 6.79], [-2.51, -5.79, 10.11], [4.99, -11.57, 10.11], [5.0, -11.56, 13.48], [-2.5, -5.78, 13.48], [-2.5, -5.78, 16.72], [5.0, -11.56, 16.72], [5.01, -11.55, 20.08], [-2.5, -5.77, 20.08], [-2.52, -5.77, 23.42], [4.99, -11.54, 23.41], [6.27, -5.06, 6.79], [7.52, -5.78, 6.79], [7.5, -5.79, 10.11], [6.25, -5.07, 10.11], [6.26, -5.06, 13.48], [7.51, -5.78, 13.48], [7.51, -5.78, 16.72], [6.26, -5.06, 16.72], [6.26, -5.05, 20.08], [7.51, -5.77, 20.08], [7.49, -5.77, 23.42], [6.24, -5.04, 23.41], [1.27, -9.39, 6.79], [2.52, -10.11, 6.79], [2.49, -10.12, 10.11], [1.24, -9.4, 10.11], [1.25, -9.39, 13.48], [2.5, -10.11, 13.48], [2.5, -10.11, 16.72], [1.25, -9.39, 16.72], [1.25, -9.39, 20.08], [2.51, -10.11, 20.08], [2.49, -10.1, 23.42], [1.24, -9.38, 23.41], [-0.39, -4.74, 36.41], [-0.84, -7.06, 35.45], [0.59, -6.13, 33.45], [-1.82, -5.66, 32.45], [-0.84, -7.06, 30.51], [-0.39, -4.74, 29.53], [2.47, -2.88, 26.72], [6.85, -6.13, 27.74], [6.4, -8.45, 36.41], [5.95, -10.78, 35.45], [-1.38, -3.34, 33.45], [4.97, -9.38, 32.45], [5.95, -10.77, 30.51], [6.4, -8.45, 29.53], [1.57, -7.52, 26.72], [0.06, -2.41, 27.74], [-3.25, -6.6, 36.41], [0.05, -2.42, 35.45], [1.48, -1.48, 33.45], [7.83, -7.52, 32.45], [0.06, -2.41, 30.51], [-3.25, -6.59, 29.53], [-3.25, -6.59, 26.72], [1.13, -9.84, 27.74], [4.44, -5.67, 36.41], [3.99, -7.99, 35.45], [5.42, -7.06, 33.45], [3.0, -6.59, 32.45], [3.99, -7.99, 30.51], [4.43, -5.66, 29.53], [3.54, -10.31, 26.72], [3.99, -7.99, 27.74], [3.54, -10.31, 36.41], [6.85, -6.13, 35.45], [4.52, -11.7, 33.45], [5.86, -4.74, 32.45], [6.85, -6.13, 30.51], [3.54, -10.31, 29.53], [-0.39, -4.74, 26.72], [5.95, -10.77, 27.74], [2.47, -2.88, 36.41], [2.02, -5.21, 35.45], [3.45, -4.27, 33.45], [1.04, -3.81, 32.45], [2.02, -5.2, 30.51], [2.47, -2.88, 29.53], [4.43, -5.66, 26.72], [-0.84, -7.06, 27.74], [1.58, -7.53, 36.41], [1.13, -9.85, 35.45], [2.56, -8.91, 33.45], [0.14, -8.45, 32.45], [1.13, -9.84, 30.51], [1.57, -7.52, 29.53], [6.4, -8.45, 26.72], [2.02, -5.2, 27.74]], "relaxed_positions_A": [[0.02, -7.22, 6.79], [1.27, -7.95, 6.79], [1.24, -7.96, 10.11], [-0.01, -7.23, 10.11], [0.0, -7.22, 13.48], [1.25, -7.95, 13.48], [1.25, -7.95, 16.72], [0.0, -7.22, 16.72], [0.0, -7.22, 20.06], [1.25, -7.94, 20.06], [1.24, -7.94, 23.39], [-0.02, -7.22, 23.39], [-1.23, -5.06, 6.79], [0.02, -5.78, 6.79], [-0.01, -5.79, 10.11], [-1.26, -5.07, 10.11], [-1.25, -5.06, 13.48], [0.0, -5.78, 13.48], [0.0, -5.78, 16.72], [-1.25, -5.06, 16.72], [-1.25, -5.05, 20.06], [0.0, -5.77, 20.06], [-0.02, -5.77, 23.39], [-1.27, -5.05, 23.37], [6.27, -9.39, 6.79], [-1.23, -3.61, 6.79], [-1.26, -3.62, 10.11], [6.25, -9.4, 10.11], [6.26, -9.39, 13.48], [-1.25, -3.61, 13.48], [-1.25, -3.61, 16.72], [6.26, -9.39, 16.72], [6.26, -9.38, 20.06], [-1.25, -3.6, 20.06], [-1.27, -3.6, 23.38], [6.24, -9.38, 23.38], [3.77, -9.39, 6.79], [5.02, -10.11, 6.79], [5.0, -10.12, 10.11], [3.74, -9.4, 10.11], [3.75, -9.39, 13.48], [5.0, -10.11, 13.48], [5.0, -10.11, 16.72], [3.75, -9.39, 16.72], [3.75, -9.38, 20.06], [5.0, -10.11, 20.06], [4.99, -10.11, 23.38], [3.74, -9.38, 23.37], [2.52, -7.22, 6.79], [3.77, -7.95, 6.79], [3.74, -7.96, 10.11], [2.49, -7.23, 10.11], [2.5, -7.22, 13.48], [3.75, -7.95, 13.48], [3.75, -7.95, 16.72], [2.5, -7.22, 16.72], [2.5, -7.22, 20.06], [3.75, -7.94, 20.06], [3.74, -7.94, 23.37], [2.49, -7.22, 23.37], [1.27, -5.06, 6.79], [2.52, -5.78, 6.79], [2.49, -5.79, 10.11], [1.24, -5.07, 10.11], [1.25, -5.06, 13.48], [2.5, -5.78, 13.48], [2.5, -5.78, 16.72], [1.25, -5.06, 16.72], [1.25, -5.05, 20.06], [2.5, -5.77, 20.06], [2.49, -5.77, 23.37], [1.24, -5.05, 23.39], [0.02, -2.89, 6.79], [1.27, -3.61, 6.79], [1.24, -3.62, 10.11], [-0.01, -2.9, 10.11], [0.0, -2.89, 13.48], [1.25, -3.61, 13.48], [1.25, -3.61, 16.72], [0.0, -2.89, 16.72], [0.0, -2.88, 20.06], [1.25, -3.6, 20.06], [1.24, -3.6, 23.38], [-0.01, -2.88, 23.39], [7.52, -7.22, 6.79], [0.02, -1.44, 6.79], [-0.01, -1.45, 10.11], [7.5, -7.23, 10.11], [7.51, -7.22, 13.48], [0.0, -1.44, 13.48], [0.0, -1.44, 16.72], [7.51, -7.22, 16.72], [7.51, -7.22, 20.06], [0.0, -1.44, 20.06], [-0.02, -1.44, 23.39], [7.49, -7.22, 23.39], [5.02, -7.22, 6.79], [6.27, -7.95, 6.79], [6.25, -7.96, 10.11], [4.99, -7.23, 10.11], [5.0, -7.22, 13.48], [6.26, -7.95, 13.48], [6.26, -7.95, 16.72], [5.0, -7.22, 16.72], [5.01, -7.22, 20.06], [6.26, -7.94, 20.06], [6.24, -7.94, 23.39], [4.99, -7.22, 23.38], [3.77, -5.06, 6.79], [5.02, -5.78, 6.79], [5.0, -5.79, 10.11], [3.74, -5.07, 10.11], [3.75, -5.06, 13.48], [5.0, -5.78, 13.48], [5.0, -5.78, 16.72], [3.75, -5.06, 16.72], [3.75, -5.05, 20.06], [5.01, -5.77, 20.06], [4.99, -5.77, 23.38], [3.74, -5.05, 23.37], [2.52, -2.89, 6.79], [3.77, -3.61, 6.79], [3.74, -3.62, 10.11], [2.49, -2.9, 10.11], [2.5, -2.89, 13.48], [3.75, -3.61, 13.48], [3.75, -3.61, 16.72], [2.5, -2.89, 16.72], [2.5, -2.88, 20.06], [3.76, -3.61, 20.06], [3.74, -3.6, 23.37], [2.49, -2.88, 23.36], [-2.49, -7.22, 6.79], [-1.23, -7.95, 6.79], [-1.26, -7.96, 10.11], [-2.51, -7.23, 10.11], [-2.5, -7.22, 13.48], [-1.25, -7.95, 13.48], [-1.25, -7.95, 16.72], [-2.5, -7.22, 16.72], [-2.5, -7.22, 20.06], [-1.25, -7.94, 20.06], [-1.27, -7.94, 23.37], [-2.52, -7.22, 23.37], [5.02, -11.56, 6.79], [-2.49, -5.78, 6.79], [-2.51, -5.79, 10.11], [4.99, -11.57, 10.11], [5.0, -11.56, 13.48], [-2.5, -5.78, 13.48], [-2.5, -5.78, 16.72], [5.0, -11.56, 16.72], [5.01, -11.55, 20.06], [-2.5, -5.77, 20.06], [-2.52, -5.77, 23.38], [4.99, -11.55, 23.38], [6.27, -5.06, 6.79], [7.52, -5.78, 6.79], [7.5, -5.79, 10.11], [6.25, -5.07, 10.11], [6.26, -5.06, 13.48], [7.51, -5.78, 13.48], [7.51, -5.78, 16.72], [6.26, -5.06, 16.72], [6.26, -5.05, 20.06], [7.51, -5.77, 20.06], [7.49, -5.77, 23.39], [6.24, -5.05, 23.39], [1.27, -9.39, 6.79], [2.52, -10.11, 6.79], [2.49, -10.12, 10.11], [1.24, -9.4, 10.11], [1.25, -9.39, 13.48], [2.5, -10.11, 13.48], [2.5, -10.11, 16.72], [1.25, -9.39, 16.72], [1.25, -9.38, 20.06], [2.5, -10.11, 20.06], [2.49, -10.1, 23.38], [1.24, -9.38, 23.39], [-0.39, -4.74, 36.42], [-0.84, -7.06, 35.45], [0.59, -6.13, 33.45], [-1.82, -5.66, 32.46], [-0.84, -7.06, 30.51], [-0.39, -4.73, 29.54], [2.47, -2.88, 26.73], [6.85, -6.13, 27.75], [6.4, -8.45, 36.42], [5.95, -10.78, 35.45], [-1.37, -3.34, 33.45], [4.97, -9.38, 32.46], [5.95, -10.77, 30.51], [6.4, -8.45, 29.54], [1.58, -7.52, 26.74], [0.06, -2.41, 27.74], [-3.25, -6.6, 36.42], [0.05, -2.42, 35.45], [1.49, -1.48, 33.45], [7.83, -7.52, 32.46], [0.06, -2.41, 30.51], [-3.25, -6.59, 29.54], [-3.25, -6.59, 26.73], [1.13, -9.84, 27.74], [4.44, -5.67, 36.42], [3.99, -7.99, 35.45], [5.42, -7.06, 33.45], [3.01, -6.59, 32.46], [3.99, -7.98, 30.51], [4.43, -5.66, 29.54], [3.54, -10.31, 26.73], [3.99, -7.99, 27.74], [3.54, -10.31, 36.42], [6.85, -6.13, 35.45], [4.52, -11.7, 33.45], [5.86, -4.73, 32.46], [6.85, -6.13, 30.51], [3.54, -10.31, 29.54], [-0.39, -4.74, 26.74], [5.95, -10.77, 27.74], [2.47, -2.88, 36.42], [2.02, -5.2, 35.45], [3.45, -4.27, 33.45], [1.04, -3.81, 32.46], [2.02, -5.2, 30.51], [2.47, -2.88, 29.54], [4.44, -5.67, 26.73], [-0.84, -7.06, 27.75], [1.58, -7.52, 36.42], [1.13, -9.85, 35.45], [2.56, -8.91, 33.45], [0.15, -8.45, 32.46], [1.13, -9.84, 30.51], [1.58, -7.52, 29.54], [6.4, -8.45, 26.74], [2.02, -5.2, 27.74]], "largest_force_eV_per_A": 0.047}, "notes_on_the_results": {"warnings": ["The joined cell has rearranged, moving an atom of Nb in NbAs by 2.1 Å, and another search could end elsewhere.", "Alone, the slab of NbAs has rearranged, moving an atom of Nb by 2.1 Å, much as in the joined cell. Its bare levels are that slab's, and the work is measured against it.", "The new slab is one more start, and not a search of the face's reconstructions, and the second joined cell is one more placing. A lower joined cell would have a higher work, and could have another line-up and dipole. The comparison with measurements had each search's own bare slabs and joined cell, so it doesn't test a work that is found this way."]}, "run_times": ["structure search with the learned potential PET-MAD and D3 (236 atoms): 811 s on 16 vCPUs (AMD EPYC).", "r²SCAN+rVV10 potentials and edges of a bulk crystal in our DFT code (4 atoms): 3 s on 16 vCPUs (AMD EPYC).", "HSE06 band edges of a bulk crystal in our DFT code (4 atoms): 4 s on 16 vCPUs (AMD EPYC).", "r²SCAN+rVV10 relaxation of a slab in our DFT code, 3 runs (56 to 236 atoms): 48 to 820 s each on 16 vCPUs (AMD EPYC).", "r²SCAN+rVV10 single point of a slab in our DFT code, 3 runs (56 to 236 atoms): 83 to 323 s each on 16 vCPUs (AMD EPYC).", "r²SCAN+rVV10 single point of a slab in our DFT code, 2 runs (236 atoms): 101 to 146 s each on 32 vCPUs (AMD EPYC).", "r²SCAN+rVV10 single point of a slab in our DFT code (180 atoms): 57 s on 16 vCPUs (AMD EPYC).", "r²SCAN+rVV10 single point of a slab in our DFT code, 2 runs (56 atoms): 105 to 332 s each on 8 vCPUs (AMD EPYC, Intel Xeon).", "potentials and band edges of a bulk crystal in our DFT code, in r²SCAN+rVV10 (4 atoms): 4 s on 16 vCPUs (AMD EPYC).", "r²SCAN+rVV10 relaxation of a slab in our DFT code (56 atoms): 104 s on 8 vCPUs (AMD EPYC).", "search of a film's placings with the learned potential PET-MAD and D3 (236 atoms): 217 s on 16 vCPUs (AMD EPYC).", "r²SCAN+rVV10 relaxation of a slab in our DFT code (236 atoms): 253 s on 16 vCPUs (AMD EPYC).", "HSE06 band edges of BN, at listed points and over the zone, in our DFT code (4 atoms): 6 s on 16 vCPUs (AMD EPYC)."]}